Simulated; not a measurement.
{"property": "local vibrational modes of a defect", "host": "bixbyite In₂O₃", "formula": "In2O3", "defect": "Ga on a site of In paired with N on a site of O", "symbol": "Ga_In–N_O", "charge": "+2", "space_group_of_the_host": "Ia-3", "series": ["Local modes of N on a site of O paired with another defect, in bixbyite In₂O₃", "Local modes of Ga_In–N_O in bixbyite In₂O₃, by charge", "Local modes of Ga_In–N_O(+2) across hosts"], "method": "Every value is calculated by DFT, and not measured, in the plane-wave PAW program VASP 6.6.1, and is in the meta-GGA r²SCAN unless it's under another method's name. The cell has 80 sites, on the lattice of r²SCAN in our DFT code, with one mean-value k-point, a cutoff of 500 eV and the PAW files Ga_d_GW, In_d, N_GW_new and O_GW_new. Its charge has a uniform background, and its forces no correction for that. Each run began with a rough one in PBEsol, from neutral atoms, whose mismatch in charge can set off a BRMIX warning there. The form and spin that it starts from were the lowest at this charge in HSE06, in a search of many sites, shapes and spins in our DFT code, on an earlier build, in which this charge is stable for some Fermi levels. That leaves out states whose carrier spreads into the host's bands. Such a search misses a lower form in about 4% of cases. r²SCAN relaxed that start, and moved the light atom (N#1) by ±0.02 Å along three axes. The other force constants began as the perfect supercell's in r²SCAN, with guessed springs for new bonds. Those that a local mode needs were then calculated, by further moves along it, until at least 95% of it lay along calculated moves. That analysis is by our own code. To compare methods, the screened hybrid HSE06 and the GGAs PBEsol and RPBE were each set to relax the defect in that cell, and to move it there along the highest of those modes, up to three (only the highest of a degenerate set), allowing for a small change in their shape. All keep that one lattice. Each method's own would change its values. There is no dispersion term, spin–orbit coupling, temperature or zero-point expansion of the lattice.", "lab_check": "For modes of heavier atoms, r²SCAN passed a check against 45 measured lines in semiconductors, with none in an oxide. It found no mode for one. Its harmonic values of the rest were 2.0% off on average and 9% at worst, and its changes between defects in one host were 8% off, with the right sign in 269 of the 270 that were over 3%. HSE06 was about 2% off, and PBEsol and RPBE 3 to 4% too low. Over both H and heavier atoms, 45 isotope shifts were 4.6% off. Most of the measured lines were read in abstracts, reviews and tables, and no mode in a gap of the host's bands was among them.", "known_error": "In 95 defects in oxides, nitrides and other crystals with wide gaps, a cell of about twice this size changed local modes by 0.5% on average and 2.6% at most, but for one that relaxed otherwise. A 2×2×2 k-mesh changed those of about 120 defects by 0.2% on average and 3% at most. Harder PAW files at 950 eV changed 115 defects' modes by 0.5% on average and 7% at most. Moving every atom changed three defects' by at most 0.2%. A mode near a band's edge can count as local in one cell and not in another, and one can be missed if it's weakly localised, above all in a gap, or if it lies mostly on a displaced neighbour. Under 1,000 cm⁻¹ HSE06's values, which come from its forces, are now and then rough. ", "definitions": "A local mode here lies outside the perfect crystal's phonon bands (over 1% above their top, or in a gap and 2.5% clear of them), and has at least 30% of its kinetic energy on the light atoms and their neighbours. The defect's other atoms may have modes of their own, which are given apart, and only where they were calculated and lie over 2% above the bands. The point group is that of the atoms within about 3 Å of the defect, to 0.05 Å. Modes that it makes degenerate are given as one, at their mean, since the cell's shape and its k-points can split them, and can lower the point group too. Wavenumbers are harmonic unless they're called anharmonic, and are for each element's commonest isotope. Whether a mode shows in infrared absorption or Raman scattering isn't calculated. A light atom's force constants and own wavenumbers are with every other atom held, along its three principal axes, and aren't lines of a spectrum. Its quartiles are those of the wavenumbers among which its kinetic energy along that axis is shared once all atoms move. Inside the host's bands these are rough, since they rest mostly on the perfect crystal's force constants, and are no sharp lines. A small v is a vacancy.", "notes": ["The perfect host's force constants were calculated with the PAW file In_d_GW in place of In_d."], "structure_in_r²SCAN": {"shape": "One N lies between the sites, with 1 O at 1.37 Å, 1 Ga at 1.92 Å and 1 In at 2.52 Å. One Ga lies 0.41 Å from a 6-fold site of In, with 1 N at 1.92 Å and 4 O at 1.92 to 2.05 Å. A 4-fold site of O is empty, 1.18 Å from the N and 2.40 Å from the Ga. Those two atoms are 1.92 Å apart.", "point_group": "C1", "atoms_Å": {"N#1": "0.000 0.000 0.000", "O#2": "0.361 -0.797 1.055", "Ga#3": "-1.895 0.004 0.321", "In#4": "1.372 -0.148 -2.103", "O#5": "2.737 0.944 -5.769"}, "largest_force_left_eV/Å": 0.007}, "electrons_in_r²SCAN": {"net_spin_μB": 1, "moments_in_the_atoms'_spheres_μB": {"N#1": 0.52, "O#2": 0.18}, "least_gap_within_one_spin_at_the_k_point_eV": 1.51, "energies_of_other_net_spins_above_it_unrelaxed_eV": {"3 μB": 1.99}}, "top_of_the_host's_phonon_bands_in_r²SCAN": "628 cm⁻¹, from the force constants of a perfect cell of 160 sites. Those lack the long-range field of the longest longitudinal optical waves, which may lie higher, or in a gap. Without that field a gap among the optical bands can also close, and a mode in it then isn't listed.", "local_modes": [{"r²SCAN_wavenumber_cm⁻¹": 1051, "degeneracy": 1, "lies": "67% above the host's phonon bands", "motion": "It mainly stretches O#2–N#1.", "shares_of_its_kinetic_energy": {"N#1": 0.51, "O#2": 0.48}, "moves_for_a_longest_of_1": {"N#1": "-0.40 0.57 -0.72", "O#2": "0.34 -0.53 0.65"}, "changes_of_bonds_with_those_moves": {"N#1–O#2": 1.89, "N#1–Ga#3": -0.28, "N#1–In#4": -0.36}, "direction_of_N#1's_move": "13° from a ⟨111⟩ direction", "isotopes_in_r²SCAN": [{"change": "¹⁵N in place of ¹⁴N at N#1", "wavenumber_cm⁻¹": 1033, "shift_cm⁻¹": -18.1}, {"change": "¹⁸O in place of ¹⁶O at O#2", "wavenumber_cm⁻¹": 1023, "shift_cm⁻¹": -28.4}], "by_method_cm⁻¹": {"r²SCAN": 1051, "HSE06": 1144, "PBEsol": 1084, "RPBE": 1041}, "methods'_range_as_%_of_their_mean": 9.5}, {"r²SCAN_wavenumber_cm⁻¹": 635, "degeneracy": 1, "lies": "1% above the host's phonon bands, but so near them that the longest longitudinal optical waves, which the cell lacks, may reach it", "motion": "It mainly stretches Ga#3–N#1.", "shares_of_its_kinetic_energy": {"N#1": 0.39, "O#5": 0.08, "Ga#3": 0.06}, "moves_for_a_longest_of_1": {"N#1": "0.96 0.01 -0.29", "O#2": "0.01 -0.05 0.15", "Ga#3": "-0.17 0.00 0.03", "O#5": "-0.35 0.09 -0.22"}, "changes_of_bonds_with_those_moves": {"N#1–O#2": 0.13, "N#1–Ga#3": 1.16, "N#1–In#4": -0.76}, "direction_of_N#1's_move": "17° from a ⟨100⟩ direction", "isotopes_in_r²SCAN": [{"change": "¹⁵N in place of ¹⁴N at N#1", "no_value": "It then mixes with other modes, or no longer counts as local."}], "by_method_cm⁻¹": {"r²SCAN": 635, "HSE06": 637, "PBEsol": 613, "RPBE": 626}, "methods'_range_as_%_of_their_mean": 3.7}], "light_atoms_in_r²SCAN": [{"atom": "N#1", "neighbours_Å": {"O#2": 1.371, "Ga#3": 1.922, "In#4": 2.515}, "principal_axes": [{"axis": "-0.51 0.54 -0.67", "force_constant_eV/Å²": 31.6, "own_wavenumber_cm⁻¹": 783, "quartiles_cm⁻¹": [230, 1050, 1050]}, {"axis": "0.85 0.19 -0.50", "force_constant_eV/Å²": 16.8, "own_wavenumber_cm⁻¹": 571, "quartiles_cm⁻¹": [590, 630, 630]}, {"axis": "0.15 0.82 0.55", "force_constant_eV/Å²": 3.89, "own_wavenumber_cm⁻¹": 275, "quartiles_cm⁻¹": [210, 230, 320]}]}], "bonds_by_method_Å": {"N#1–O#2": {"r²SCAN": 1.371, "HSE06": 1.349, "PBEsol": 1.351, "RPBE": 1.372}}, "host_crystal": {"primitive_cell_Å": ["5.0785 5.0785 5.0785", "5.0785 -5.0785 -5.0785", "-5.0785 5.0785 -5.0785"], "supercell_matrices": {"80 sites": [[1, 0, 1], [0, 1, 1], [-1, -1, 0]]}}, "run_times": ["r²SCAN relaxation, force constants and local modes, in VASP, in the small cell (80 atoms): 7,020 s on 16 vCPUs (Intel Xeon).", "HSE06 relaxation and displacements, in VASP, in the small cell (80 atoms): 5,336 s on 32 vCPUs (AMD EPYC).", "PBEsol relaxation and displacements, in VASP, in the small cell (80 atoms): 1,099 s on 16 vCPUs (Intel Xeon).", "RPBE relaxation and displacements, in VASP, in the small cell (80 atoms): 1,319 s on 16 vCPUs (Intel Xeon).", "r²SCAN single point at another spin, in VASP, in the small cell (80 atoms): 262 s on 16 vCPUs (AMD EPYC)."]}